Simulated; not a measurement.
{"formula": "Mg6IrIn2", "space_group": "P-62m", "property": "orbital make-up of the electronic states", "method": {"name": "r²SCAN, with Löwdin's projections of the states", "program": "our DFT code", "known_error": "In our tests on 61 crystals, our DFT code and VASP agreed within 0.05 eV on a centre and 1 point on a share nine times in ten, but another choice of orbitals often changes a share by 10 to 60% of itself, and typically moves a centre by 0.1 eV, or by 0.3 for an early metal's d and 0.7 for a metal's p."}, "notes": ["Our DFT code projects the states on free atoms' orbitals, made orthogonal by Löwdin's method, and our own script averages over energy, so counts and shares are approximate.", "A shell's centre is the mean energy of the middle 80% of its filled states, over all its element's atoms, and its marks are the means around their 10% and 90% points. Its count includes its share of the bonds, so a formally empty shell has one too.", "Energies are from the Fermi level, and states are counted down to −12 eV, or −17 for In 5s and In 5p. A shell may have gaps between its marks, so its centre is a mean and needn't be a level. Weight in a distant band can pull a mark far out, and the centre too.", "Densities of states are of both spins, and are converged to about 5%, except beside narrow peaks and in dips. Those at the Fermi level are averaged over about 0.1 eV, so beside a steep edge they take in its tail.", "These states are calculated without spin–orbit coupling, which would split In 5p and Ir 5d."], "caution": "Some of these results are doubtful; see the notes after them.", "values": {"filled_shells": {"Ir 5d": {"electrons_per_atom": 8.7, "centre_eV": -2.29, "lower_mark_eV": -3.5, "upper_mark_eV": -1.2}, "In 5s": {"electrons_per_atom": 1.6, "centre_eV": -5.52, "lower_mark_eV": -8.0, "upper_mark_eV": -1.7}, "In 5p": {"electrons_per_atom": 3.3, "centre_eV": -2.55, "lower_mark_eV": -5.7, "upper_mark_eV": -0.5}}, "states_at_the_fermi_level_per_eV_per_atom": 0.3, "mean_states_per_eV_per_atom_in_ranges_from_the_fermi_level": {"−1.5 to 0 eV": 0.46, "−0.3 to 0 eV": 0.3, "0 to 0.3 eV": 0.27, "0 to 1.5 eV": 0.32}, "shares_at_the_fermi_level_percent": {"In 5p": 43, "Ir 5d": 8, "In 5s": 4, "the rest": 44}, "states_at_the_fermi_level_per_eV_per_atom_of_its_element": {"Ir 5d": 0.22, "In 5s": 0.058, "In 5p": 0.59}}, "structure": {"cell": {"a": 8.126, "c": 3.249}, "sites": [["Mg", "3f", 0.3536, 0, 0], ["Mg", "3g", 0.741, 0, 0.5], ["Ir", "1a", 0, 0, 0], ["In", "2d", "1/3", "2/3", 0.5]], "relaxed_in": "r²SCAN", "starting_structure": "a guess, made by putting other elements into another crystal's structure, and relaxing or resizing it with learned potentials"}, "ground_state": {"method": "r²SCAN", "program": "our DFT code", "energy_above_hull_meV_per_atom": 0, "magnetic_order": "none"}, "notes_on_the_results": {"notes": ["Within 1.5 eV of the Fermi level the density of states, per eV and atom and averaged over about 0.1 eV, is highest (0.82) at −1.30 eV. It stays above half of that from −2.93 to −1.07 eV, which reaches beyond those 1.5 eV. Within 1.5 eV of the Fermi level it is lowest (0.27) at +0.20 eV.", "The rest of the states lies in shells that aren't named, such as most elements' outer s, or in no orbital, as between the atoms. At the Fermi level it is so large that the named shells are a poor description. Most metals' empty p shells aren't projected on, so their neighbours' counts and shares take in part of that weight."]}, "run_times": {"this_property": ["Our DFT code, r²SCAN single point with density of states (9 atoms, 275 k-points, 2,000-point k-mesh for the density of states): 18 s on 16 vCPUs (AMD EPYC)."]}}